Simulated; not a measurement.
{"formula": "Ac3Ga6O14", "space_group": "P321", "property": "band gap", "method": {"name": "HSE06, without phonons or spin–orbit coupling", "program": "The DFT code, with its own PAW data", "known_error": "We have no test on such magnets, and in our tests on 44 magnetic insulators of 3d metals HSE06 missed the measured gap by 0.7 eV on average."}, "notes": ["HSE06 with spin–orbit coupling isn't set up here for magnets.", "Spin–orbit coupling, which is left out, may change this gap.", "The remaining notes are on the crystal's structure and ground state.", "Without a U, r²SCAN can turn an insulating oxide or halide with moments into a metal.", "r²SCAN can give a metal moments that are too large, or that the real one lacks, and can choose the wrong order."], "caution": "The crystal's structure or ground state is in some doubt; see the notes after the results.", "structure": {"cell": {"a": 8.398, "c": 5.168}, "sites": [["Ga", "1a", 0, 0, 0], ["Ga", "2d", "1/3", "2/3", 0.4726], ["Ga", "3f", 0.7608, 0, 0.5], ["Ac", "3e", 0.4227, 0, 0], ["O", "2d", "1/3", "2/3", 0.8217], ["O", "6g", 0.0849, 0.2166, 0.7651], ["O", "6g", 0.1544, 0.6992, 0.3149]], "relaxed_in": "r²SCAN", "starting_structure": "a guess, made by putting other elements into another crystal's structure, and relaxing or resizing it with learned potentials"}, "values": {"band_gap_eV": 0.16, "gap_type": null, "least_direct_gap_eV": null, "band_gap_with_spin_orbit_eV": null, "sizes_of_the_largest_moments_within_atomic_spheres_μB": {"O": 0.2}}, "ground_state": {"method": "r²SCAN", "program": "dft", "energy_above_hull_meV_per_atom": 41, "band_gap_eV": 0.0, "band_gap_with_spin_orbit_eV": 0.0, "magnetic_order": "ferromagnetic"}, "notes_on_the_results": {"notes": ["By itself the majority spin has a gap of 5.14 eV, and the minority spin one of 0.16.", "The band edges were sought over the whole zone, but the least direct gap wasn't.", "HSE06's state is the lowest that the DFT code found in a search among other orbitals, spin states and valences, in the ground state's cell and magnetic order.", "It lies 1.3 meV per atom below the state that HSE06 reaches without a search, which has no gap.", "So the result hangs on a very small difference in energy.", "Its electrons have less symmetry than the structure, which wasn't relaxed in that state.", "A distortion would probably widen the gap.", "The search can miss a lower state, and doesn't try orders of the charges or orbitals that need a larger cell.", "The gap is from a k-mesh of 18 points, and is 2% narrower on one of 48.", "The remaining notes are on the crystal's structure and ground state.", "The ground state's Fermi level lies about 0.1 eV below a gap of about 3.8 eV, with 1 hole between them for every 23 atoms. A functional without exact exchange, or a high symmetry, can spread out a carrier that the real crystal traps."]}, "run_times": {"this_property": ["HSE06 single point (23 atoms, 18 k-points, spin-polarised): 60 s on 16 vCPUs (Intel Xeon).", "HSE06 search for a lower state of the electrons (23 atoms, 18 k-points, spin-polarised): 21 min on 16 vCPUs (Intel Xeon).", "HSE06 single point with a search for the band edges (23 atoms, 18 k-points, spin-polarised): 2.6 min on 16 vCPUs (Intel Xeon).", "HSE06 single point with a search for the band edges, on a denser k-mesh (23 atoms, 48 k-points, spin-polarised): 7.8 min on 16 vCPUs (Intel Xeon).", "Together these used 8.6 vCPU-hours."]}}